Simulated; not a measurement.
{"series": "On LaCl₃(10-10), one La atom takes one NMe₃ after another", "what_changes": "their number", "about": "These values are gathered from the members' own records, and the series may have further members that aren't given here. A pair of members is compared in the methods that have both. The methods disagree on it if two put it in opposite orders, each by more than any stated margin, and it's otherwise too close to tell if one is within that margin. Signs are counted likewise. A percentage is null where the mean size is within the margin. Agreement between methods doesn't show that they're right.", "quantities": [{"quantity": "the energy of the whole removal from this site, in eV", "methods_and_checks": ["A model of a step in thermal atomic layer etching. Materials and reagents are varied systematically, so this pair needn't be a known or workable etch. Each value is the energy of its equation's right side less the left, so a large positive one is a very unfavourable step. What isn't in square brackets is a gas. Each gas is the one written molecule, though some would condense or form dimers, as those of Al and Ga do strongly. Plane-wave PAW DFT, with no zero-point terms. Learned potentials proposed the structures, r²SCAN+rVV10 converged them, and any other method is a single point on those. RPBE has no dispersion term, so can put a state that dispersion binds, as it does a large adsorbed molecule, far too high. This sort of step hasn't been checked against measurements on surfaces. With two or more ligands on the atom, one search alone can miss a far lower form. "], "members": [{"member": "1", "note": "[surface] + NMe₃ → [vacancy] + LaCl₃(NMe₃).", "r²SCAN+rVV10": 3.45, "HSE06-D3(BJ)": 3.62, "rev-vdW-DF2": 3.11, "RPBE": 1.27, "ωB97M-V": 3.91}, {"member": "2", "note": "[surface] + 2 NMe₃ → [vacancy] + LaCl₃(NMe₃)₂.", "r²SCAN+rVV10": 2.25, "HSE06-D3(BJ)": 2.42, "rev-vdW-DF2": 1.99, "RPBE": 0.59, "ωB97M-V": 2.66}], "agreement": {"margin": 0.03, "all methods but RPBE": {"on_each_member's_sign": {"agree": 2, "disagree": 0}, "on_each_pair's_order": {"agree": 1, "disagree": 0}}, "all methods": {"on_each_member's_sign": {"agree": 2, "disagree": 0}, "on_each_pair's_order": {"agree": 1, "disagree": 0}}, "HSE06-D3(BJ) against r²SCAN+rVV10": {"on_each_member's_sign": {"agree": 2, "disagree": 0}, "on_each_pair's_order": {"agree": 1, "disagree": 0}, "mean_difference": 0.17, "mean_absolute_difference_as_percent_of_the_mean_size": 6.0, "mean_absolute_difference_in_changes_between_members_as_percent_of_their_mean_size": 0.0}, "rev-vdW-DF2 against r²SCAN+rVV10": {"on_each_member's_sign": {"agree": 2, "disagree": 0}, "on_each_pair's_order": {"agree": 1, "disagree": 0}, "mean_difference": -0.3, "mean_absolute_difference_as_percent_of_the_mean_size": 10.5, "mean_absolute_difference_in_changes_between_members_as_percent_of_their_mean_size": 6.7}, "ωB97M-V against r²SCAN+rVV10": {"on_each_member's_sign": {"agree": 2, "disagree": 0}, "on_each_pair's_order": {"agree": 1, "disagree": 0}, "mean_difference": 0.435, "mean_absolute_difference_as_percent_of_the_mean_size": 15.3, "mean_absolute_difference_in_changes_between_members_as_percent_of_their_mean_size": 4.2}, "RPBE against r²SCAN+rVV10": {"on_each_member's_sign": {"agree": 2, "disagree": 0}, "on_each_pair's_order": {"agree": 1, "disagree": 0}, "mean_difference": -1.92, "mean_absolute_difference_as_percent_of_the_mean_size": 67.4, "mean_absolute_difference_in_changes_between_members_as_percent_of_their_mean_size": 43.3}}}, {"quantity": "the energy of the whole removal from the bulk crystal, in eV", "methods_and_checks": ["A model of a step in thermal atomic layer etching. Materials and reagents are varied systematically, so this pair needn't be a known or workable etch. Each value is the energy of its equation's right side less the left, so a large positive one is a very unfavourable step. What isn't in square brackets is a gas. Each gas is the one written molecule, though some would condense or form dimers, as those of Al and Ga do strongly. Plane-wave PAW DFT, with no zero-point terms. Learned potentials proposed the structures, r²SCAN+rVV10 converged them, and any other method is a single point on those. RPBE has no dispersion term, so can put a state that dispersion binds, as it does a large adsorbed molecule, far too high. This sort of step hasn't been checked against measurements on surfaces. With two or more ligands on the atom, one search alone can miss a far lower form. "], "members": [{"member": "1", "note": "[La's share of the crystal] + NMe₃ → LaCl₃(NMe₃).", "r²SCAN+rVV10": 2.01, "HSE06-D3(BJ)": 2.17, "rev-vdW-DF2": 1.79, "RPBE": 0.56, "ωB97M-V": 2.26}, {"member": "2", "note": "[La's share of the crystal] + 2 NMe₃ → LaCl₃(NMe₃)₂.", "r²SCAN+rVV10": 0.81, "HSE06-D3(BJ)": 0.98, "rev-vdW-DF2": 0.67, "RPBE": -0.13, "ωB97M-V": 1.02}], "agreement": {"margin": 0.03, "all methods but RPBE": {"on_each_member's_sign": {"agree": 2, "disagree": 0}, "on_each_pair's_order": {"agree": 1, "disagree": 0}}, "all methods": {"on_each_member's_sign": {"agree": 1, "disagree": 1}, "on_each_pair's_order": {"agree": 1, "disagree": 0}}, "HSE06-D3(BJ) against r²SCAN+rVV10": {"on_each_member's_sign": {"agree": 2, "disagree": 0}, "on_each_pair's_order": {"agree": 1, "disagree": 0}, "mean_difference": 0.165, "mean_absolute_difference_as_percent_of_the_mean_size": 11.7, "mean_absolute_difference_in_changes_between_members_as_percent_of_their_mean_size": 0.8}, "rev-vdW-DF2 against r²SCAN+rVV10": {"on_each_member's_sign": {"agree": 2, "disagree": 0}, "on_each_pair's_order": {"agree": 1, "disagree": 0}, "mean_difference": -0.18, "mean_absolute_difference_as_percent_of_the_mean_size": 12.8, "mean_absolute_difference_in_changes_between_members_as_percent_of_their_mean_size": 6.7}, "ωB97M-V against r²SCAN+rVV10": {"on_each_member's_sign": {"agree": 2, "disagree": 0}, "on_each_pair's_order": {"agree": 1, "disagree": 0}, "mean_difference": 0.23, "mean_absolute_difference_as_percent_of_the_mean_size": 16.3, "mean_absolute_difference_in_changes_between_members_as_percent_of_their_mean_size": 3.3}, "RPBE against r²SCAN+rVV10": {"on_each_member's_sign": {"agree": 1, "disagree": 1}, "on_each_pair's_order": {"agree": 1, "disagree": 0}, "mean_difference": -1.19, "mean_absolute_difference_as_percent_of_the_mean_size": 84.8, "mean_absolute_difference_in_changes_between_members_as_percent_of_their_mean_size": 42.5}}}]}